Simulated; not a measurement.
{"formula": "CeBr8", "space_group": "C2/c", "property": "effective masses", "method": {"name": "r²SCAN+rVV10 without spin–orbit coupling or phonons, as the bare bands' conductivity masses, averaged over each edge's carriers at 300 K", "program": "The DFT code and BoltzTraP2 26.3.1"}, "notes": ["A carrier's mass is the harmonic mean over directions.", "The distance to the next band is the least at one k-point, among the states within 0.1 eV of the edge.", "A density-of-states mass gives the effective density of states at 300 K, and can lie under the conductivity mass where a band isn't parabolic.", "Values are capped at 50 mₑ. A heavier mass is only rough, and the interpolation's noise can make it far too light.", "Coordinates of k are in the reciprocal axes of the conventional cell.", "The remaining notes are on the crystal's structure and ground state.", "r²SCAN leaves the 4f electron of trivalent Ce at the Fermi level, which can make an insulator a metal. A partly filled 4f shell has several states in r²SCAN, and a calculation can end in one that is up to 0.1 eV per atom above the lowest."], "caution": "Some of these results are doubtful; see the notes after them.", "structure": {"cell": {"a": 13.669, "b": 12.777, "c": 7.315, "beta": 91.47}, "sites": [["Ce", "4e", 0, 0.095, 0.25], ["Br", "8f", 0.1094, 0.0738, 0.9246], ["Br", "8f", 0.1273, 0.2318, 0.3895], ["Br", "8f", 0.1293, 0.3625, 0.8906], ["Br", "8f", 0.1292, 0.5004, 0.14]], "relaxed_in": "r²SCAN+rVV10", "starting_structure": "a guess, made by putting other elements into another crystal's structure, and relaxing or resizing it with learned potentials"}, "values": {"electron_mass_mₑ": "over 50", "electron_masses_by_direction_mₑ": {"along c": "over 50", "along b": "over 50", "along a": "over 50"}, "electron_density_of_states_mass_mₑ": 33, "effective_density_of_conduction_states_at_300_K_per_cm3": 4.9e+21, "conduction_bottom_at": "zone-boundary point k = (0.5, 0.5, 0)", "distance_to_the_next_conduction_band_eV": 0.0, "hole_mass_mₑ": 3.4, "hole_masses_by_direction_mₑ": {"at 2° from the normal to the ab plane": 1.5, "along b": 9.6, "at 2° from a": 10}, "hole_density_of_states_mass_mₑ": 3.5, "effective_density_of_valence_states_at_300_K_per_cm3": 1.7e+20, "valence_top_at": "Γ", "distance_to_the_next_valence_band_eV": 0.13}, "ground_state": {"method": "r²SCAN+rVV10", "program": "dft", "energy_above_hull_meV_per_atom": 46, "magnetic_order": "none"}, "notes_on_the_results": {"notes": ["The conduction band comes within 0.02 eV of its bottom at Γ too.", "Electrons, whose edge lies at the zone-boundary point k = (0.5, 0.5, 0): 230 mₑ along c, 5700 along b and 7800 along a, with a harmonic mean of 640. Their band comes within 0.02 eV of that edge at Γ, where the gap counts as direct. Their density-of-states mass, with all bands and valleys, is 33.5 mₑ. At the edge's own wavevector, the next band lies 0.02 eV higher. Among the states within 0.1 eV of the edge, that vertical distance falls to zero.", "The gap of these bands, 0.52 eV, is well under HSE06's with spin–orbit coupling, 1.49, so their edges may be other states than the real ones, or have other shapes.", "The conduction band may be cerium's 4f, which r²SCAN misplaces.", "A check of the slopes at some points suggests that the interpolation makes the electrons about 7% too light.", "The remaining notes are on the crystal's structure and ground state.", "The crystal's relaxation moved far from the starting structure.", "At its size, the gap in r²SCAN+rVV10 is typically 20 to 40% too narrow, by our tests, and can be under half the real one.", "Its Ce comes out tetravalent, with no moment, which is doubtful in a compound without N, O, F or Cl: in our tests Ce was trivalent in all 30 such compounds that had a gap and a measured structure, though most of their formulas ask for that. So the real crystal, if it exists, may have moments on Ce, and then a narrower gap or none, whatever the method's usual error."], "on_the_method": {"known_error": "We have no test on bands as narrow as its electrons' and holes', whose masses depend strongly on the functional, and whose real carriers often hop as small polarons."}}, "run_times": {"this_property": ["r²SCAN+rVV10 single point with band energies, 5 runs (18 atoms, 48 k-points): from 13 s (bands at 10 k-points) to 49 s (bands at 320 k-points) on 16 vCPUs, summing to 3.1 min.", "BoltzTraP2, band interpolation and Boltzmann transport (18 atoms, 18 bands, 188 irreducible k-points): 7 s on 4 vCPUs (Intel Xeon).", "Together these used 50 vCPU-minutes."]}}